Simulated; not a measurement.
{"material": "Cmcm BaZnOS(010) on Pbca ZnSb(001)", "family": "junctions of semiconductors and insulators", "design": {"substrate": "ZnSb", "film": "BaZnOS", "fit": 1}, "method": "One abrupt interface between two stoichiometric slabs in vacuum, at 0 K, with the film strained to the substrate. Indices are on the axes of each space group's standard setting. Each crystal was relaxed beforehand in r²SCAN+rVV10 in VASP. The learned potential PET-MAD ranked its faces and endings, and with D3 chose the arrangement, and but for magnetic metals and some other magnets set the film's thinning and inner displacements and each slab's far face, which DFT holds as they are. r²SCAN+rVV10 in our DFT code (PAW, 480 eV, dipole correction) relaxed up to 6 Å on each side of the interface, and the same atoms of each slab alone, for up to three pairs of endings. The values are those of the pair with the highest work of separation less the cost of its two cuts, which is the potential's less what the bare slabs gain in DFT. Band edges are those of the unstrained bulk crystals in HSE06, plus any spin–orbit shift, lined up by the atoms' potentials in each slab's middle, and followed to the interface along any field there. The spin–orbit shifts of ZnSb and BaZnOS are from r²SCAN in VASP.", "check_against_measurements": {"summary": "The valence offsets were compared with published measurements on 103 pairs, whatever face was measured, and the conduction offsets on 40, many of them derived from measured gaps. They were 0.91 and 0.93 eV off (root mean square). Half of the valence offsets were within 0.38 eV, but 19 missed by over 1 eV, and the worst by 3.9 eV. Sorted afterwards, those with a face that is said to be made neutral by a partly filled plane, or with a warning of a field, did no better than predicting no change, and those with a gap of over 6 eV were about 1.2 eV off. The work and the dipole are unchecked. About a fifth of the library was added after this comparison: most of its magnets, ordered alloys and semimetals, every crystal of over 24 atoms, and those with Pr, Nd or a noble gas.", "properties": {"valence offset": {"bar": "missed, with a mean error in a change of 0.92 eV, against a bar of 0.35 and 1.76 for predicting no change", "least_change_taken_as_resolved": "0.95 eV"}, "conduction offset": {"bar": "missed, with a mean error in a change of 0.70 eV, against a bar of 0.35 and 1.42 for predicting no change", "least_change_taken_as_resolved": "0.95 eV"}}}, "known_limit": "Our DFT code often warns that a k-mesh, which is shifted off Γ, lacks the crystal's symmetry. For 107 bulk crystals with that warning, the HSE06 gaps were within 0.1 eV of VASP's. Its effect on the slabs is untested.", "warnings": ["Nothing tests how far the two crystals would react in time, or whether this interface could be grown. Other faces, endings or oxygen contents can give very different values."], "caution": "Some of these results are doubtful; see the notes after them.", "substrate": {"formula": "ZnSb", "space_group": "Pbca", "lattice_lengths_A": [6.194, 7.691, 8.097], "face": "(001)", "cells_in_the_ending": 1, "outer_planes_before_relaxing": "Zn₂Sb₂, Zn₂Sb₂ at 2.0 Å", "on_the_relaxed_bare_face": "each element's outermost atom lies at a depth of 0.0 Å for Sb and 0.9 Å for Zn", "hse06_gap_eV": 0.57, "r2scan_rvv10_gap_without_spin_orbit_coupling_eV": 0.43, "spin_orbit_coupling_included": true, "bare_ionisation_energy_eV": 4.56, "bare_electron_affinity_eV": 3.99}, "film": {"formula": "BaZnOS", "space_group": "Cmcm", "lattice_lengths_A": [3.932, 12.838, 6.094], "face": "(010)", "cells_in_the_ending": 1, "outer_planes_before_relaxing": "S, BaZn at 1.2 Å, O₂ at 2.5 Å", "on_the_relaxed_bare_face": "each element's outermost atom lies at a depth of 0.0 Å for S, 1.2 Å for Ba, 1.2 Å for Zn and 2.5 Å for O", "note": "The lattice lengths are the unstrained crystal's, and the bare levels the strained film's.", "hse06_gap_eV": 3.38, "r2scan_rvv10_gap_without_spin_orbit_coupling_eV": 2.62, "spin_orbit_coupling_included": true, "bare_ionisation_energy_eV": 6.3, "bare_electron_affinity_eV": 2.92}, "fit": "2 cells of BaZnOS(010) on 1 of ZnSb(001), with [001] along [100], in 47.6 Å² and 96 atoms; the film is strained by +1.6% and −2.2% in the plane and +0.9% along its normal", "values": {"valence_offset_eV": -2.35, "conduction_offset_eV": 0.46, "work_of_separation_J_per_m2": 0.83, "shortest_distance_across_A": 2.43, "interface_dipole_eV": -0.61, "alignment": "straddling (type I), with the lower conduction edge in ZnSb and the higher valence edge in ZnSb"}, "standard_errors": {}, "definitions": {"valence_offset_eV": "The film's valence edge less the substrate's.", "conduction_offset_eV": "The film's conduction edge less the substrate's.", "work_of_separation_J_per_m2": "The energy to part the interface into two relaxed slabs, with the film still strained.", "shortest_distance_across_A": "The shortest distance between an atom of the substrate and one of the film.", "interface_dipole_eV": "How far joining raises the film's levels against the substrate's, from where a common vacuum level puts them."}, "search": ["the learned potential PET-MAD, with D3's dispersion, relaxed 32 placings, and has a work of separation of 0.82 J/m² for this one", "ZnSb ends, before relaxing and in one cell of its face, in Zn₂Sb₂, Zn₂Sb₂ at 2.0 Å", "BaZnOS ends, before relaxing and in one cell of its face, in S, BaZn at 1.2 Å, O₂ at 2.5 Å"], "other_endings": [], "bonding": "shortest distance across 2.43 Å (S–Zn, the film's atom first); contacts within 1.17 times their covalent radii and 0.7 Å of both atoms' shortest: S–Zn 4.2 per nm² at 2.43 Å, Ba–Sb 8.4 per nm² at 3.62–3.74 Å", "structure": {"cell_A": [[6.194, 0.0, 0.0], [0.0, 7.692, 0.0], [0.0, 0.0, 56.0]], "symbols": "Zn Zn Sb Sb Sb Sb Zn Zn Zn Zn Sb Sb Sb Sb Zn Zn Zn Zn Sb Sb Sb Sb Zn Zn Zn Zn Sb Sb Sb Sb Zn Zn Zn Zn Sb Sb Sb Sb Zn Zn Zn Zn Sb Sb Sb Sb Zn Zn S Ba Zn O O Zn Ba S S Ba Zn O O Zn Ba S S Ba Zn O O Zn Ba S S Ba Zn O O Zn Ba S S Ba Zn O O Zn Ba S S Ba Zn O O Zn Ba S", "substrate_atoms": 48, "positions_from_the_learned_potential_A": [[3.3, 6.66, 7.92], [5.97, 2.82, 7.94], [3.96, 4.36, 6.98], [5.32, 0.52, 6.98], [2.21, 3.23, 8.89], [0.87, 7.08, 8.89], [3.73, 1.14, 9.15], [5.53, 5.0, 9.15], [0.31, 0.86, 10.99], [2.79, 4.7, 10.99], [5.27, 3.23, 11.15], [4.02, 7.07, 11.15], [0.88, 4.49, 12.92], [2.22, 0.64, 12.92], [5.95, 6.88, 13.05], [3.34, 3.04, 13.05], [2.86, 6.88, 15.06], [0.24, 3.04, 15.06], [3.98, 4.49, 15.19], [5.31, 0.64, 15.19], [2.22, 3.21, 16.97], [0.88, 7.05, 16.97], [3.34, 0.81, 17.1], [5.95, 4.65, 17.1], [0.24, 0.81, 19.1], [2.86, 4.65, 19.1], [5.31, 3.21, 19.24], [3.98, 7.05, 19.24], [0.88, 4.49, 21.01], [2.22, 0.64, 21.01], [5.95, 6.88, 21.15], [3.34, 3.04, 21.15], [2.86, 6.88, 23.15], [0.24, 3.04, 23.15], [3.98, 4.49, 23.29], [5.31, 0.64, 23.29], [2.22, 3.23, 25.06], [0.88, 7.07, 25.06], [3.32, 0.83, 25.19], [5.97, 4.67, 25.19], [0.22, 0.85, 27.18], [2.89, 4.69, 27.18], [5.39, 3.25, 27.37], [3.91, 7.1, 27.36], [1.09, 4.42, 29.12], [2.02, 0.57, 29.11], [5.92, 6.67, 29.05], [3.36, 2.82, 29.05], [1.55, 2.68, 49.02], [4.65, 2.67, 47.86], [1.55, 0.75, 47.83], [3.13, 0.75, 46.54], [6.15, 0.75, 46.55], [4.64, 4.6, 45.26], [1.55, 2.68, 45.17], [4.65, 2.67, 44.03], [1.55, 0.75, 42.57], [4.65, 0.75, 41.46], [1.56, 2.67, 41.32], [3.11, 2.67, 40.07], [0.01, 2.68, 40.06], [4.65, 2.67, 38.81], [1.55, 4.6, 38.67], [4.65, 0.75, 37.56], [1.56, 2.67, 36.1], [4.64, 2.68, 35.02], [1.54, 0.75, 34.86], [3.08, 0.72, 33.6], [6.19, 0.78, 33.59], [4.67, 4.61, 32.35], [1.51, 2.65, 32.24], [4.58, 2.7, 31.13], [1.55, 6.52, 49.02], [4.65, 6.52, 47.86], [1.55, 4.6, 47.83], [3.13, 4.59, 46.54], [6.15, 4.6, 46.55], [4.64, 0.75, 45.26], [1.55, 6.52, 45.17], [4.65, 6.52, 44.03], [1.55, 4.6, 42.57], [4.65, 4.59, 41.46], [1.56, 6.52, 41.32], [3.11, 6.51, 40.07], [0.01, 6.52, 40.06], [4.65, 6.52, 38.81], [1.55, 0.75, 38.67], [4.65, 4.6, 37.56], [1.54, 6.52, 36.1], [4.65, 6.53, 35.01], [1.56, 4.6, 34.86], [3.1, 4.62, 33.59], [0.02, 4.56, 33.6], [4.62, 0.76, 32.35], [1.59, 6.5, 32.24], [4.71, 6.54, 31.14]], "relaxed_positions_A": [[3.3, 6.66, 7.92], [5.97, 2.82, 7.94], [3.96, 4.36, 6.98], [5.32, 0.52, 6.98], [2.21, 3.23, 8.89], [0.87, 7.08, 8.89], [3.73, 1.14, 9.15], [5.53, 5.0, 9.15], [0.31, 0.86, 10.99], [2.79, 4.7, 10.99], [5.27, 3.23, 11.15], [4.02, 7.07, 11.15], [0.88, 4.49, 12.92], [2.22, 0.64, 12.92], [5.95, 6.88, 13.05], [3.34, 3.04, 13.05], [2.86, 6.88, 15.06], [0.24, 3.04, 15.06], [3.98, 4.49, 15.19], [5.31, 0.64, 15.19], [2.22, 3.21, 16.97], [0.88, 7.05, 16.97], [3.34, 0.81, 17.1], [5.95, 4.65, 17.1], [0.24, 0.81, 19.1], [2.86, 4.65, 19.1], [5.31, 3.21, 19.24], [3.98, 7.05, 19.24], [0.88, 4.49, 21.01], [2.22, 0.64, 21.01], [5.95, 6.88, 21.15], [3.34, 3.04, 21.15], [2.86, 6.88, 23.15], [0.24, 3.04, 23.15], [3.98, 4.49, 23.29], [5.31, 0.64, 23.29], [2.24, 3.21, 25.06], [0.86, 7.06, 25.06], [3.32, 0.81, 25.19], [5.97, 4.65, 25.19], [0.2, 0.83, 27.18], [2.89, 4.68, 27.18], [5.42, 3.26, 27.38], [3.87, 7.11, 27.38], [1.09, 4.45, 29.12], [2.0, 0.61, 29.12], [5.93, 6.69, 29.04], [3.36, 2.84, 29.04], [1.55, 2.67, 49.03], [4.65, 2.67, 47.86], [1.55, 0.75, 47.83], [3.13, 0.74, 46.54], [6.15, 0.74, 46.56], [4.64, 4.59, 45.27], [1.55, 2.67, 45.18], [4.65, 2.67, 44.04], [1.55, 0.75, 42.58], [4.65, 0.74, 41.47], [1.55, 2.67, 41.33], [3.1, 2.66, 40.08], [0.01, 2.67, 40.07], [4.65, 2.67, 38.82], [1.55, 4.59, 38.67], [4.65, 0.75, 37.57], [1.56, 2.67, 36.11], [4.65, 2.67, 34.99], [1.54, 0.74, 34.86], [3.08, 0.72, 33.61], [6.19, 0.77, 33.6], [4.68, 4.6, 32.34], [1.52, 2.64, 32.23], [4.6, 2.69, 31.12], [1.55, 6.52, 49.03], [4.65, 6.51, 47.86], [1.55, 4.59, 47.83], [3.13, 4.59, 46.54], [6.15, 4.59, 46.56], [4.64, 0.75, 45.27], [1.55, 6.52, 45.18], [4.65, 6.52, 44.04], [1.55, 4.59, 42.58], [4.65, 4.59, 41.47], [1.55, 6.51, 41.33], [3.1, 6.51, 40.08], [0.01, 6.52, 40.07], [4.65, 6.51, 38.82], [1.55, 0.74, 38.67], [4.65, 4.59, 37.57], [1.54, 6.51, 36.11], [4.65, 6.52, 34.99], [1.56, 4.59, 34.86], [3.1, 4.62, 33.6], [0.02, 4.56, 33.61], [4.62, 0.76, 32.34], [1.58, 6.49, 32.22], [4.7, 6.53, 31.13]], "largest_force_eV_per_A": 0.059}, "notes_on_the_results": {"warnings": ["The comparison with measurements had no search of the whole zone, and took every spin–orbit shift from r²SCAN, so it doesn't test how the edges of ZnSb are found here."]}, "run_times": ["structure search with the learned potential PET-MAD and D3 (96 atoms): 191 s on 16 vCPUs (Intel Xeon).", "r²SCAN+rVV10 potentials and edges of a bulk crystal in our DFT code, 2 runs (8 to 16 atoms): 7 s each on 16 vCPUs (AMD EPYC, Intel Xeon).", "HSE06 band edges of a bulk crystal in our DFT code, 2 runs (8 to 16 atoms): 10 to 23 s each on 16 vCPUs (AMD EPYC).", "r²SCAN+rVV10 relaxation of a slab in our DFT code, 3 runs (48 to 96 atoms): 47 to 188 s each on 16 vCPUs (AMD EPYC, Intel Xeon).", "r²SCAN+rVV10 single point of a slab in our DFT code, 3 runs (48 to 96 atoms): 30 to 279 s each on 16 vCPUs (AMD EPYC, Intel Xeon).", "HSE06 band edges of ZnSb, at listed points and over the zone, in our DFT code (16 atoms): 21 s on 16 vCPUs (AMD EPYC).", "HSE06 band edges of BaZnOS, at listed points and over the zone, in our DFT code (8 atoms): 20 s on 16 vCPUs (AMD EPYC)."]}